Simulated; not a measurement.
{"formula": "CaS2O7", "space_group": "P-1", "property": "phonon spectrum", "method": {"name": "harmonic phonons by finite displacements in r²SCAN", "program": "The DFT code for the forces and phonopy 4.13 for the interpolation, with our own scripts for the force constants and sums", "known_error": "In our tests of r²SCAN on insulators without moments, the highest optical frequency at Γ, without any longitudinal shift, was typically 1.3% from the measured one (91 crystals) and the entropy at 298 K 1.2% (62), with nine in ten within about 6 and 4%, but one soft polar mode was 30% too low."}, "notes": ["The force constants are from frozen waves at 8 distinct wavevectors, on a superlattice that is at least 10 Å across. One further wave was calculated apart, and the interpolation doesn't use it.", "The LO–TO splitting is from Born charges and ε∞ found by perturbation theory with r²SCAN.", "The optical frequencies at Γ are without the shift of the longitudinal modes.", "The sums over the modes are given whether or not the crystal survives to each temperature, and leave out anharmonicity and thermal expansion.", "An instability between the calculated wavevectors could be missed, as could a weak one to a uniform strain.", "The Debye temperature is that of a Debye spectrum with the same mean frequency, and can lie far from the usual one, which rests on the sound waves.", "Wavevectors q are in the reciprocal axes of the conventional cell.", "The remaining notes are on the crystal's structure and ground state.", "The gap in r²SCAN is typically 20 to 30% too narrow, by our tests."], "caution": "Some of these results are doubtful; see the notes after them.", "structure": {"cell": {"a": 5.326, "b": 7.435, "c": 9.003, "alpha": 92.86, "beta": 96.16, "gamma": 107.71}, "sites": [["Ca", "1a", 0, 0, 0], ["Ca", "1h", 0.5, 0.5, 0.5], ["S", "2i", 0.0013, 0.3589, 0.7358], ["S", "2i", 0.3476, 0.7396, 0.8136], ["O", "2i", 0.0806, 0.7938, 0.1697], ["O", "2i", 0.1459, 0.8323, 0.8194], ["O", "2i", 0.1517, 0.3217, 0.6198], ["O", "2i", 0.2071, 0.5634, 0.3162], ["O", "2i", 0.2116, 0.5225, 0.8563], ["O", "2i", 0.4251, 0.7237, 0.6654], ["O", "2i", 0.4338, 0.194, 0.0669]], "relaxed_in": "r²SCAN", "starting_structure": "a guess, made by putting other elements into another crystal's structure, and relaxing or resizing it with learned potentials"}, "values": {"has_imaginary_modes": null, "highest_frequency_cm-1": 1357, "optical_frequencies_at_gamma_cm-1": [42, 52, 59, 70, 84, 90, 100, 103, 114, 132, 142, 170, 180, 181, 201, 212, 229, 233, 251, 267, 279, 316, 318, 332, 338, 346, 359, 450, 451, 501, 506, 550, 553, 555, 559, 563, 573, 590, 593, 652, 653, 741, 742, 754, 755, 1070, 1071, 1124, 1135, 1254, 1258, 1261, 1266, 1267, 1275, 1286, 1352], "highest_longitudinal_frequency_at_gamma_cm-1": 1357, "frequencies_at_zone_boundary_cm-1": {"q = (0, 1/2, 1/2)": [18, 32, 38, 45, 54, 64, 75, 86, 89, 104, 104, 116, 128, 140, 162, 185, 191, 198, 213, 227, 229, 248, 269, 289, 316, 317, 330, 337, 349, 363, 450, 450, 501, 506, 550, 552, 556, 559, 582, 593, 593, 600, 651, 655, 741, 754, 764, 787, 1071, 1077, 1127, 1135, 1252, 1257, 1265, 1267, 1275, 1293, 1312, 1344], "q = (0, 0, 1/2)": [29, 41, 44, 50, 57, 58, 73, 83, 95, 101, 112, 116, 131, 137, 147, 152, 194, 198, 221, 224, 248, 255, 277, 296, 315, 320, 334, 347, 355, 358, 450, 452, 503, 506, 550, 554, 556, 557, 564, 576, 590, 594, 652, 653, 744, 744, 756, 758, 1071, 1071, 1127, 1135, 1255, 1256, 1266, 1268, 1270, 1276, 1350, 1351], "q = (0, 1/2, 0)": [34, 48, 51, 55, 59, 67, 79, 86, 94, 99, 116, 117, 130, 139, 143, 145, 192, 207, 224, 226, 244, 248, 268, 276, 316, 317, 336, 340, 352, 362, 450, 451, 501, 505, 549, 553, 558, 558, 580, 591, 591, 610, 652, 654, 739, 751, 755, 815, 1071, 1080, 1124, 1135, 1253, 1256, 1261, 1269, 1272, 1281, 1326, 1336], "q = (1/2, 0, 1/2)": [37, 44, 52, 61, 63, 69, 70, 80, 94, 98, 119, 120, 133, 143, 163, 179, 180, 195, 218, 235, 236, 249, 263, 283, 312, 317, 327, 337, 346, 363, 448, 448, 500, 508, 547, 556, 558, 563, 575, 579, 595, 599, 651, 652, 743, 745, 749, 760, 1069, 1071, 1126, 1129, 1258, 1268, 1274, 1280, 1283, 1295, 1321, 1340], "q = (1/2, 0, 0)": [40, 45, 58, 63, 71, 75, 84, 90, 104, 106, 114, 116, 134, 138, 145, 148, 193, 201, 227, 228, 240, 246, 262, 285, 313, 315, 328, 333, 353, 358, 448, 448, 502, 506, 548, 554, 560, 560, 574, 584, 595, 599, 651, 652, 742, 747, 748, 763, 1070, 1071, 1127, 1129, 1259, 1264, 1275, 1280, 1286, 1291, 1332, 1332], "q = (1/2, 1/2, 1/2)": [41, 45, 60, 64, 71, 76, 81, 96, 102, 104, 111, 116, 133, 136, 145, 146, 192, 204, 229, 229, 242, 250, 265, 279, 313, 314, 330, 334, 348, 356, 449, 450, 502, 507, 549, 552, 558, 559, 563, 569, 598, 599, 651, 655, 739, 747, 751, 755, 1069, 1070, 1126, 1129, 1259, 1265, 1268, 1275, 1280, 1289, 1336, 1344], "q = (1/2, 1/2, 0)": [41, 48, 55, 64, 66, 67, 75, 79, 86, 97, 115, 122, 126, 139, 161, 181, 189, 194, 213, 232, 237, 250, 270, 294, 312, 314, 326, 338, 345, 359, 449, 450, 500, 507, 548, 554, 556, 561, 565, 567, 595, 602, 651, 655, 738, 747, 751, 755, 1069, 1071, 1127, 1129, 1259, 1261, 1272, 1272, 1284, 1298, 1314, 1357]}, "dispersion_cm-1": {"(ζ, 0, 0)": {"ζ = 0": [0, 0, 0, 42, 52, 59, 70, 85, 91, 100, 103, 114, 132, 142, 170, 181, 183, 202, 213, 233, 246, 252, 267, 305, 316, 318, 332, 338, 346, 365, 450, 451, 502, 506, 550, 554, 555, 561, 563, 590, 591, 599, 652, 653, 741, 741, 755, 779, 1071, 1074, 1124, 1135, 1254, 1258, 1261, 1267, 1269, 1286, 1336, 1352], "ζ = 1/4*": [29, 35, 42, 51, 62, 65, 76, 78, 90, 105, 110, 121, 136, 140, 153, 167, 189, 208, 222, 231, 239, 248, 264, 290, 314, 316, 333, 335, 348, 365, 449, 450, 502, 506, 549, 554, 557, 558, 572, 590, 595, 596, 651, 653, 742, 745, 751, 771, 1070, 1072, 1125, 1132, 1257, 1260, 1267, 1274, 1281, 1286, 1336, 1339], "ζ = 1/2": [40, 45, 58, 63, 71, 75, 84, 90, 104, 106, 114, 116, 134, 138, 145, 148, 193, 201, 227, 228, 240, 246, 262, 285, 313, 315, 328, 333, 353, 358, 448, 448, 502, 506, 548, 554, 560, 560, 574, 584, 595, 599, 651, 652, 742, 747, 748, 763, 1070, 1071, 1127, 1129, 1259, 1264, 1275, 1280, 1286, 1291, 1332, 1332]}, "(0, ζ, 0)": {"ζ = 0": [0, 0, 0, 42, 52, 59, 71, 85, 91, 103, 104, 114, 132, 142, 170, 180, 181, 201, 215, 233, 238, 258, 269, 289, 316, 320, 332, 338, 346, 370, 450, 451, 502, 506, 550, 555, 555, 560, 563, 590, 591, 612, 652, 653, 741, 743, 755, 816, 1071, 1080, 1124, 1135, 1254, 1258, 1261, 1267, 1269, 1276, 1316, 1352], "ζ = 1/4*": [23, 34, 39, 46, 60, 62, 74, 83, 93, 102, 106, 118, 127, 142, 156, 163, 188, 206, 218, 232, 239, 254, 268, 283, 316, 318, 337, 337, 348, 367, 450, 451, 501, 506, 549, 554, 556, 559, 572, 591, 591, 611, 652, 653, 738, 749, 755, 815, 1071, 1080, 1124, 1135, 1253, 1257, 1261, 1268, 1271, 1279, 1319, 1346], "ζ = 1/2": [34, 48, 51, 55, 59, 67, 79, 86, 94, 99, 116, 117, 130, 139, 143, 145, 192, 207, 224, 226, 244, 248, 268, 276, 316, 317, 336, 340, 352, 362, 450, 451, 501, 505, 549, 553, 558, 558, 580, 591, 591, 610, 652, 654, 739, 751, 755, 815, 1071, 1080, 1124, 1135, 1253, 1256, 1261, 1269, 1272, 1281, 1326, 1336]}, "(0, 0, ζ)": {"ζ = 0": [0, 0, 0, 42, 52, 59, 71, 85, 91, 103, 103, 114, 132, 142, 170, 180, 181, 201, 212, 233, 233, 265, 268, 295, 316, 319, 332, 346, 357, 359, 451, 451, 504, 506, 550, 554, 555, 559, 563, 576, 590, 594, 652, 653, 741, 743, 755, 763, 1071, 1071, 1127, 1135, 1254, 1258, 1261, 1267, 1271, 1279, 1349, 1352], "ζ = 1/4*": [16, 33, 36, 45, 52, 57, 72, 83, 96, 98, 105, 118, 131, 141, 156, 166, 187, 205, 216, 228, 237, 263, 272, 295, 315, 319, 333, 347, 356, 358, 450, 452, 503, 506, 550, 554, 555, 558, 563, 576, 590, 594, 652, 653, 743, 744, 755, 761, 1071, 1071, 1127, 1135, 1254, 1257, 1263, 1268, 1270, 1278, 1349, 1352], "ζ = 1/2": [29, 41, 44, 50, 57, 58, 73, 83, 95, 101, 112, 116, 131, 137, 147, 152, 194, 198, 221, 224, 248, 255, 277, 296, 315, 320, 334, 347, 355, 358, 450, 452, 503, 506, 550, 554, 556, 557, 564, 576, 590, 594, 652, 653, 744, 744, 756, 758, 1071, 1071, 1127, 1135, 1255, 1256, 1266, 1268, 1270, 1276, 1350, 1351]}}, "density_of_states": {"bin_width_cm-1": 100, "percent_of_modes": [15, 13, 11, 10, 3, 16, 4, 7, 0, 0, 3, 3, 10, 3]}, "mean_frequency_cm-1": 514, "mean_frequency_by_element_cm-1": {"Ca": 219, "S": 676, "O": 510}, "debye_temperature_of_the_mean_frequency_K": 987, "widest_gap_cm-1": 245, "branch_groups": [{"branches": 30, "range_cm-1": [0, 370], "kinetic_energy_percent": {"O": 67, "Ca": 20, "S": 13}}, {"branches": 2, "range_cm-1": [448, 452], "kinetic_energy_percent": {"O": 99}}, {"branches": 2, "range_cm-1": [500, 508], "kinetic_energy_percent": {"O": 89, "S": 10}}, {"branches": 8, "range_cm-1": [546, 615], "kinetic_energy_percent": {"O": 72, "S": 27}}, {"branches": 2, "range_cm-1": [650, 655], "kinetic_energy_percent": {"O": 71, "S": 28}}, {"branches": 4, "range_cm-1": [737, 824], "kinetic_energy_percent": {"O": 71, "S": 29}}, {"branches": 2, "range_cm-1": [1069, 1082], "kinetic_energy_percent": {"O": 96}}, {"branches": 2, "range_cm-1": [1124, 1135], "kinetic_energy_percent": {"O": 85, "S": 15}}, {"branches": 8, "range_cm-1": [1252, 1357], "kinetic_energy_percent": {"O": 56, "S": 44}}], "zero_point_energy_meV_per_atom": 95.6, "vibrational_free_energy_meV_per_atom": {"50 K": 95, "100 K": 93, "200 K": 82, "298 K": 65, "600 K": -18, "1000 K": -177}, "vibrational_entropy_J_per_K_mol_atoms": {"50 K": 2.7, "100 K": 6.7, "200 K": 13.7, "298 K": 19.4, "600 K": 32.5, "1000 K": 43.9}, "isochoric_heat_capacity_J_per_K_mol_atoms": {"50 K": 4.1, "100 K": 7.7, "200 K": 12.7, "298 K": 15.9, "600 K": 21.1, "1000 K": 23.3}, "isochoric_specific_heat_at_298_K_J_per_g_K": 0.737, "mean_on_site_force_constant_N_per_m": {"Ca": 138, "S": 1277, "O": 394}, "rms_displacement_along_one_axis_at_298_K_Å": null, "rms_displacement_along_one_axis_at_0_K_Å": null, "rms_displacement_by_axis_at_298_K_Å": null}, "ground_state": {"method": "r²SCAN", "program": "dft", "energy_above_hull_meV_per_atom": 0, "magnetic_order": "none"}, "notes_on_the_results": {"notes": ["No mode is imaginary at the wavevectors that were calculated. Between them the interpolation dips to 14i cm⁻¹ in a few modes, which is probably its own error. Calculated directly at q = (1/6, 1/6, 0), where it gave 11i, the lowest mode is 29 cm⁻¹. At its other dips, calculated directly, the lowest mode is 20 cm⁻¹ at q = (1/8, −1/8, 1/4).", "The zone's boundary is listed only where a wave doubles the cell. The softest mode there has 50% of its kinetic energy on O, 28% on Ca and 22% on S. Ca moves furthest.", "The displacements are unsettled and may be far off, and the sums at 50 to 200 K are less sure than the rest, since they rest on the longest waves, which the interpolation makes too soft.", "A mode at Γ or on the zone's boundary is too soft, beside the calculation's noise, to be sure of its frequency or that it's real.", "The dispersion's lines are in the reciprocal axes of the conventional cell, and run from Γ up to the wave that doubles the primitive cell. A point with * is interpolated, which is least sure for the lowest branches, and can make a real mode imaginary. At ζ = 0 the longitudinal modes have their shift for that direction. Here the interpolation may well make the lowest modes too soft."]}, "run_times": {"this_property": ["r²SCAN single point, 349 runs: from 8 s (20 atoms, 48 k-points) to 1.9 min (160 atoms, 6 k-points) on 16 vCPUs, summing to 2.5 h.", "r²SCAN DFPT permittivity and Born charges with their ground state (20 atoms, 30 k-points, further k-points of its own for the field's response): 15 s on 16 vCPUs (AMD EPYC).", "phonopy, phonon spectrum and thermal properties from given force constants (20 atoms): 8 s on 4 vCPUs (AMD EPYC).", "phonopy, phonon density of states from given force constants (20 atoms): 4 s on 4 vCPUs (AMD EPYC).", "phonopy, phonon dispersion from given force constants (20 atoms): 1 s on 4 vCPUs (AMD EPYC).", "Together these used 40 vCPU-hours."]}}